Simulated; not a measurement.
{"series": "Local modes of N_O–H_i in hafnon, HfSiO₄, by charge", "what_changes": "the charge", "about": "These values are gathered from the members' own records, and the series may have further members that aren't given here. A pair of members is compared in the methods that have both. The methods disagree on it if two put it in opposite orders, each by more than any stated margin, and it's otherwise too close to tell if one is within that margin. Signs are counted likewise. A percentage is null where the mean size is within the margin. Agreement between methods doesn't show that they're right.", "quantities": [{"quantity": "the harmonic wavenumber of the highest local vibrational mode of the defect's light atoms and their neighbours, in cm⁻¹", "methods_and_checks": ["Plane-wave PAW DFT in VASP, by finite displacements, in cells of 64 to 224 sites. Each method relaxes the defect itself, on one fixed lattice. A mode counts as local only outside the host's phonon bands, so a defect with none may still vibrate faster than one whose mode lies in a gap between them. Another method's value is for the mode that is highest in r²SCAN, though it may not be that method's own highest. It's r²SCAN's value times their ratio, which may be from a smaller cell or fewer k-points. A small v is a vacancy. For modes of H, r²SCAN passed a check against 43 measured lines, mostly stretches, in Si, Ge, III–V and II–VI compounds and oxides. Taking the anharmonic fundamental where one is given, it was 3.3% off on average and 12% at worst, and its changes between defects in one host were 15% off, with the right sign in all 61 that were over 3%. Ten of those stretches have only a harmonic value, which was 5% too high on average. With the same anharmonic shifts, HSE06 was about 4% off (mostly too high), PBEsol 6% (mostly too low) and RPBE 3%."], "members": [{"member": "0", "note": "In r²SCAN it lies 201% above the host's phonon bands. The light atom with the largest share is H (94%), which is nearest to N at 1.03 Å and Hf at 2.39 Å.", "r²SCAN": 3366.0, "HSE06": 3400.0, "PBEsol": 3210.0, "RPBE": 3304.0}, {"member": "+2", "note": "In r²SCAN it lies 194% above the host's phonon bands. The light atom with the largest share is H (94%), which is nearest to N at 1.03 Å.", "r²SCAN": 3284.0, "HSE06": 3331.0, "PBEsol": 3105.0, "RPBE": 3214.0}], "agreement": {"margin": 10.0, "all methods": {"on_each_member's_sign": {"agree": 2, "disagree": 0}, "on_each_pair's_order": {"agree": 1, "disagree": 0}}, "HSE06 against r²SCAN": {"on_each_member's_sign": {"agree": 2, "disagree": 0}, "on_each_pair's_order": {"agree": 1, "disagree": 0}, "mean_difference": 40.5, "mean_absolute_difference_as_percent_of_the_mean_size": 1.2, "mean_absolute_difference_in_changes_between_members_as_percent_of_their_mean_size": 15.9}, "PBEsol against r²SCAN": {"on_each_member's_sign": {"agree": 2, "disagree": 0}, "on_each_pair's_order": {"agree": 1, "disagree": 0}, "mean_difference": -168.0, "mean_absolute_difference_as_percent_of_the_mean_size": 5.0, "mean_absolute_difference_in_changes_between_members_as_percent_of_their_mean_size": 28.0}, "RPBE against r²SCAN": {"on_each_member's_sign": {"agree": 2, "disagree": 0}, "on_each_pair's_order": {"agree": 1, "disagree": 0}, "mean_difference": -66.0, "mean_absolute_difference_as_percent_of_the_mean_size": 2.0, "mean_absolute_difference_in_changes_between_members_as_percent_of_their_mean_size": 9.8}}}]}